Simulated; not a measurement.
{"material": "Fd-3m Gd₂Sn₂O₇(110) on F-43m ErNiSb(110)", "family": "junctions of semiconductors and insulators", "design": {"substrate": "ErNiSb", "film": "Gd2Sn2O7", "fit": 1}, "method": "One abrupt interface between two stoichiometric slabs in vacuum, at 0 K, with the film strained to the substrate. Indices are on the axes of each space group's standard setting. Each crystal was relaxed beforehand in r²SCAN+rVV10 in VASP. The learned potential PET-MAD ranked its faces and endings, and with D3 chose the arrangement, and but for magnetic metals and some other magnets set the film's thinning and inner displacements and each slab's far face, which DFT holds as they are. r²SCAN+rVV10 in our DFT code (PAW, 480 eV, dipole correction) relaxed up to 6 Å on each side of the interface, and the same atoms of each slab alone, for up to three pairs of endings. The values are those of the pair with the highest work of separation less the cost of its two cuts, which is the potential's less what the bare slabs gain in DFT. Band edges are those of the unstrained bulk crystals in HSE06, plus any spin–orbit shift from r²SCAN in VASP, lined up by the atoms' potentials in each slab's middle, and followed to the interface along any field there.", "check_against_measurements": {"summary": "The valence offsets were compared with published measurements on 103 pairs, whatever face was measured, and the conduction offsets on 40, many of them derived from measured gaps. They were 0.91 and 0.93 eV off (root mean square). Half of the valence offsets were within 0.38 eV, but 19 missed by over 1 eV, and the worst by 3.9 eV. Sorted afterwards, those with a face that is said to be made neutral by a partly filled plane, or with a warning of a field, did no better than predicting no change, and those with a gap of over 6 eV were about 1.2 eV off. The work and the dipole are unchecked. About a fifth of the library was added after this comparison: most of its magnets, ordered alloys and semimetals, every crystal of over 24 atoms, and those with Pr, Nd or a noble gas.", "properties": {"valence offset": {"bar": "missed, with a mean error in a change of 0.92 eV, against a bar of 0.35 and 1.76 for predicting no change", "least_change_taken_as_resolved": "0.95 eV"}, "conduction offset": {"bar": "missed, with a mean error in a change of 0.70 eV, against a bar of 0.35 and 1.42 for predicting no change", "least_change_taken_as_resolved": "0.95 eV"}}}, "known_limit": "Where our DFT code holds a lanthanide's 4f shell in the core, it uses pslibrary's PAW files with an added f projector. That projector was set by agreement with VASP, so a repeat in VASP isn't wholly independent.", "warnings": ["The 4f electrons of Gd and Er are held in the core, as for a trivalent atom, by pslibrary's PAW files with an added f projector that was set by agreement with VASP.", "Nothing tests how far the two crystals would react in time, or whether this interface could be grown. Other faces, endings or oxygen contents can give very different values."], "caution": "Some of these results are doubtful; see the notes after them.", "substrate": {"formula": "ErNiSb", "space_group": "F-43m", "lattice_lengths_A": [6.252, 6.252, 6.252], "face": "(110)", "cells_in_the_ending": 1, "outer_planes_before_relaxing": "ErNiSb, ErNiSb at 2.2 Å", "on_the_relaxed_bare_face": "each element's outermost atom lies at a depth of 0.0 Å for Sb, 0.1 Å for Er and 0.3 Å for Ni", "hse06_gap_eV": 0.4, "r2scan_rvv10_gap_without_spin_orbit_coupling_eV": 0.38, "spin_orbit_coupling_included": true, "bare_ionisation_energy_eV": 3.89, "bare_electron_affinity_eV": 3.49}, "film": {"formula": "Gd2Sn2O7", "space_group": "Fd-3m", "lattice_lengths_A": [10.43, 10.43, 10.43], "face": "(110)", "cells_in_the_ending": 1, "outer_planes_before_relaxing": "GdSnO₂, O₂ at 0.6 Å, Gd₂Sn₂O₆ at 2.1 Å (the cut goes through a plane of Gd₂Sn₂O₄, and leaves it partly filled, with GdSnO₂)", "on_the_relaxed_bare_face": "each element's outermost atom lies at a depth of 0.0 Å for O, 0.3 Å for Sn and 0.3 Å for Gd", "note": "The lattice lengths are the unstrained crystal's, and the bare levels the strained film's.", "hse06_gap_eV": 4.56, "r2scan_rvv10_gap_without_spin_orbit_coupling_eV": 3.6, "spin_orbit_coupling_included": true, "bare_ionisation_energy_eV": 7.14, "bare_electron_affinity_eV": 2.58}, "fit": "1 cell of Gd₂Sn₂O₇(110) on 3 of ErNiSb(110), with [1-10] along [1-1-2], in 82.9 Å² and 200 atoms; the film is strained by +3.8% and +3.8% in the plane and −2.4% along its normal", "values": {"valence_offset_eV": -3.54, "conduction_offset_eV": 0.61, "work_of_separation_J_per_m2": 1.83, "shortest_distance_across_A": 2.1, "interface_dipole_eV": -0.3, "alignment": "straddling (type I), with the lower conduction edge in ErNiSb and the higher valence edge in ErNiSb"}, "standard_errors": {}, "definitions": {"valence_offset_eV": "The film's valence edge less the substrate's.", "conduction_offset_eV": "The film's conduction edge less the substrate's.", "work_of_separation_J_per_m2": "The energy to part the interface into two relaxed slabs, with the film still strained.", "shortest_distance_across_A": "The shortest distance between an atom of the substrate and one of the film.", "interface_dipole_eV": "How far joining raises the film's levels against the substrate's, from where a common vacuum level puts them."}, "search": ["the learned potential PET-MAD, with D3's dispersion, relaxed 32 placings, and has a work of separation of 1.75 J/m² for this one", "ErNiSb ends, before relaxing and in one cell of its face, in ErNiSb, ErNiSb at 2.2 Å", "Gd₂Sn₂O₇ ends, before relaxing and in one cell of its face, in GdSnO₂, O₂ at 0.6 Å, Gd₂Sn₂O₆ at 2.1 Å (the cut goes through a plane of Gd₂Sn₂O₄, and leaves it partly filled, with GdSnO₂)", "the potential has no spin, and was given Y in place of Er and Y in place of Gd"], "other_endings": [], "bonding": "shortest distance across 2.10 Å (O–Ni, the film's atom first); contacts within 1.17 times their covalent radii and 0.7 Å of both atoms' shortest: O–Ni 1.2 per nm² at 2.10 Å, O–Er 7.2 per nm² at 2.10–2.41 Å, O–Sb 1.2 per nm² at 2.19 Å, Sn–Ni 1.2 per nm² at 2.44 Å, Gd–Sb 1.2 per nm² at 2.98 Å", "structure": {"cell_A": [[4.421, 6.252, 0.0], [-8.841, 6.252, 0.0], [0.0, 0.0, 53.76]], "symbols": "Er Ni Sb Er Ni Sb Er Ni Sb Er Ni Sb Er Ni Sb Er Ni Sb Er Ni Sb Er Ni Sb Er Ni Sb Er Ni Sb Er Ni Sb Er Ni Sb Er Ni Sb Er Ni Sb Er Ni Sb Er Ni Sb Er Ni Sb Er Ni Sb Er Ni Sb Er Ni Sb Er Ni Sb Er Ni Sb Er Ni Sb Er Ni Sb Er Ni Sb Er Ni Sb Er Ni Sb Er Ni Sb Er Ni Sb Er Ni Sb O O Gd Sn O O Gd Gd Sn Sn O O O O O O O O O O Gd Gd Sn Sn O O O O Gd Gd Sn Sn O O O O O O O O O O Gd Gd Sn Sn O O O O Gd Gd Sn Sn O O O O O O O O O O Gd Gd Sn Sn O O O O Gd Gd Sn Sn O O O O O O O O O O Gd Gd Sn Sn O O O O Gd Gd Sn Sn O O O O O O O O Gd Sn O O", "substrate_atoms": 90, "positions_from_the_learned_potential_A": [[-2.21, 9.43, 6.87], [-4.42, 7.75, 7.06], [-2.21, 6.31, 6.81], [-4.42, 6.25, 9.14], [-2.21, 10.91, 9.13], [-4.42, 9.39, 9.11], [-2.21, 9.38, 11.38], [-4.42, 7.81, 11.38], [-2.21, 6.25, 11.38], [-4.42, 12.5, 13.59], [-6.63, 4.69, 13.59], [-4.42, 9.38, 13.59], [-2.21, 9.38, 15.8], [-4.42, 7.81, 15.8], [-2.21, 6.25, 15.8], [-4.42, 6.25, 18.01], [-2.21, 10.94, 18.01], [-4.42, 9.38, 18.01], [-2.21, 9.38, 20.22], [-4.42, 7.81, 20.22], [-2.21, 6.25, 20.22], [-4.4, 6.28, 22.55], [-6.6, 4.69, 22.46], [-4.4, 9.4, 22.39], [-2.26, 9.3, 24.71], [-4.43, 7.57, 25.16], [-2.22, 6.25, 24.87], [-4.76, 6.18, 28.24], [-2.33, 10.74, 26.96], [-4.49, 9.38, 26.91], [2.21, 3.18, 6.87], [-0.0, 1.49, 7.06], [-6.63, 6.31, 6.81], [0.0, 0.0, 9.14], [2.21, 4.66, 9.13], [-0.0, 3.14, 9.11], [-6.63, 9.38, 11.38], [-0.0, 1.56, 11.38], [-6.63, 6.25, 11.38], [0.0, 6.25, 13.59], [2.21, 4.69, 13.59], [-0.0, 3.13, 13.59], [2.21, 3.13, 15.8], [-0.0, 1.56, 15.8], [-6.63, 6.25, 15.8], [0.0, 0.0, 18.01], [2.21, 4.69, 18.01], [0.0, 3.13, 18.01], [-6.63, 9.38, 20.22], [0.0, 1.56, 20.22], [-6.63, 6.25, 20.22], [-8.83, 6.25, 22.46], [2.2, 4.7, 22.42], [-0.0, 3.12, 22.43], [-6.57, 9.28, 24.58], [0.01, 1.55, 24.63], [-6.61, 6.17, 24.77], [-8.79, 6.31, 26.98], [2.3, 4.64, 26.75], [0.03, 3.28, 26.69], [-2.21, 3.18, 6.87], [-0.0, 7.75, 7.06], [2.21, 6.31, 6.81], [0.0, 6.25, 9.14], [-2.21, 4.66, 9.13], [-4.42, 3.14, 9.11], [-2.21, 3.13, 11.38], [0.0, 7.81, 11.38], [2.21, 6.25, 11.38], [-4.42, 6.25, 13.59], [-2.21, 4.69, 13.59], [0.0, 9.38, 13.59], [-2.21, 3.13, 15.8], [0.0, 7.81, 15.8], [2.21, 6.25, 15.8], [-0.0, 6.25, 18.01], [-2.21, 4.69, 18.01], [-4.42, 3.13, 18.01], [-2.21, 3.13, 20.22], [0.0, 7.81, 20.22], [2.21, 6.25, 20.22], [-0.03, 6.25, 22.49], [-2.23, 4.7, 22.44], [-0.02, 9.37, 22.45], [-2.24, 3.1, 24.63], [-0.02, 7.78, 24.73], [2.21, 6.24, 24.71], [0.06, 6.34, 27.27], [-2.23, 4.58, 26.77], [-4.44, 3.23, 26.91], [-5.81, 9.39, 46.95], [-8.2, 6.02, 46.95], [0.83, 2.18, 46.64], [3.15, 5.22, 46.71], [2.83, 7.31, 46.55], [1.06, 4.8, 46.54], [-6.95, 5.33, 44.98], [-4.74, 8.46, 44.98], [-2.43, 2.03, 44.99], [-0.13, 5.29, 44.99], [-7.03, 7.73, 44.95], [-2.71, 9.36, 44.89], [0.18, 7.31, 44.92], [-0.74, 3.27, 45.24], [-5.03, 10.99, 44.91], [-4.69, 6.07, 45.08], [-1.49, 1.16, 43.43], [-3.42, 3.27, 43.71], [-1.63, 5.8, 43.71], [1.0, 4.69, 43.43], [-1.45, 8.47, 43.37], [0.89, 2.12, 43.1], [3.05, 5.28, 43.18], [-3.68, 5.35, 43.41], [-5.67, 9.45, 42.93], [-3.74, 7.39, 42.94], [-5.61, 4.73, 42.94], [-8.2, 5.87, 42.93], [-0.3, 5.3, 41.45], [-2.5, 2.17, 41.45], [-4.71, 8.43, 41.45], [-6.92, 5.3, 41.45], [-0.27, 7.63, 41.45], [-0.32, 2.98, 41.45], [-6.59, 7.41, 41.45], [-2.83, 9.45, 41.45], [-2.83, 4.76, 41.45], [2.24, 5.85, 41.45], [-3.78, 7.39, 39.92], [-5.64, 9.47, 39.93], [-8.21, 5.83, 39.93], [-5.63, 4.78, 39.92], [0.82, 2.18, 39.65], [-1.4, 8.43, 39.65], [-3.61, 5.3, 39.65], [3.02, 5.3, 39.65], [-3.44, 3.22, 39.38], [-1.57, 1.14, 39.38], [1.0, 4.78, 39.38], [-1.58, 5.83, 39.38], [-6.93, 5.3, 37.85], [-4.72, 8.43, 37.85], [-2.5, 2.18, 37.85], [-0.29, 5.3, 37.85], [-6.9, 7.63, 37.85], [-2.53, 9.23, 37.85], [0.04, 7.41, 37.85], [-0.62, 3.2, 37.85], [-5.04, 11.01, 37.85], [-4.39, 5.85, 37.85], [-1.57, 1.14, 36.33], [-3.43, 3.22, 36.33], [-1.58, 5.83, 36.33], [1.0, 4.78, 36.33], [-1.39, 8.43, 36.06], [0.81, 2.18, 36.05], [3.02, 5.3, 36.05], [-3.61, 5.3, 36.05], [-5.65, 9.47, 35.78], [-3.78, 7.39, 35.78], [-5.63, 4.78, 35.78], [-8.21, 5.83, 35.78], [-0.46, 5.27, 34.37], [-2.51, 1.99, 34.22], [-4.68, 8.41, 34.3], [-6.93, 5.34, 34.29], [-0.32, 7.57, 34.26], [-0.4, 2.89, 34.28], [-6.56, 7.44, 34.29], [-2.83, 9.46, 34.24], [-2.82, 4.93, 34.15], [2.41, 5.95, 34.26], [-3.81, 7.37, 32.71], [-5.61, 9.53, 32.8], [-8.26, 5.86, 32.79], [-5.65, 4.85, 32.73], [1.04, 2.31, 32.63], [-1.45, 8.65, 32.55], [-3.63, 5.31, 32.27], [3.03, 5.32, 32.44], [-3.59, 3.21, 32.16], [2.36, 7.18, 32.0], [0.91, 4.7, 32.58], [-1.61, 5.86, 31.82], [-6.98, 5.27, 30.85], [-4.65, 8.56, 30.89], [-2.57, 2.25, 30.46], [-0.12, 4.89, 30.86], [-6.76, 7.5, 31.02], [-2.6, 9.32, 30.9], [0.49, 6.16, 29.44], [-0.59, 2.94, 30.88], [-4.86, 11.05, 30.6], [-4.45, 5.82, 30.36], [-0.69, 0.77, 28.94], [1.63, 3.9, 30.21], [1.11, 2.0, 29.27], [2.62, 5.26, 29.08], [-5.11, 8.31, 28.69], [-6.92, 6.0, 28.42]], "relaxed_positions_A": [[-2.21, 9.43, 6.87], [-4.42, 7.75, 7.06], [-2.21, 6.31, 6.81], [-4.42, 6.25, 9.14], [-2.21, 10.91, 9.13], [-4.42, 9.39, 9.11], [-2.21, 9.38, 11.38], [-4.42, 7.81, 11.38], [-2.21, 6.25, 11.38], [-4.42, 12.5, 13.59], [-6.63, 4.69, 13.59], [-4.42, 9.38, 13.59], [-2.21, 9.38, 15.8], [-4.42, 7.81, 15.8], [-2.21, 6.25, 15.8], [-4.42, 6.25, 18.01], [-2.21, 10.94, 18.01], [-4.42, 9.38, 18.01], [-2.21, 9.38, 20.22], [-4.42, 7.81, 20.22], [-2.21, 6.25, 20.22], [-4.4, 6.25, 22.46], [-6.6, 4.68, 22.43], [-4.39, 9.36, 22.42], [-2.17, 9.31, 24.66], [-4.4, 7.78, 24.75], [-2.24, 6.23, 24.76], [-4.48, 6.17, 28.2], [-2.22, 10.74, 26.83], [-4.43, 9.46, 26.77], [2.21, 3.18, 6.87], [-0.0, 1.49, 7.06], [-6.63, 6.31, 6.81], [0.0, 0.0, 9.14], [2.21, 4.66, 9.13], [-0.0, 3.14, 9.11], [-6.63, 9.38, 11.38], [0.0, 1.56, 11.38], [-6.63, 6.25, 11.38], [0.0, 6.25, 13.59], [2.21, 4.69, 13.59], [0.0, 3.13, 13.59], [2.21, 3.13, 15.8], [0.0, 1.56, 15.8], [-6.63, 6.25, 15.8], [0.0, 0.0, 18.01], [2.21, 4.69, 18.01], [0.0, 3.13, 18.01], [-6.63, 9.38, 20.22], [0.0, 1.56, 20.22], [-6.63, 6.25, 20.22], [-8.82, 6.24, 22.42], [2.22, 4.69, 22.4], [0.01, 3.12, 22.39], [-6.59, 9.33, 24.55], [0.04, 1.55, 24.55], [-6.54, 6.21, 24.64], [-8.6, 6.29, 26.9], [2.35, 4.69, 26.67], [0.01, 3.28, 26.53], [-2.21, 3.18, 6.87], [-0.0, 7.75, 7.06], [2.21, 6.31, 6.81], [0.0, 6.25, 9.14], [-2.21, 4.66, 9.13], [-4.42, 3.14, 9.11], [-2.21, 3.13, 11.38], [0.0, 7.81, 11.38], [2.21, 6.25, 11.38], [-4.42, 6.25, 13.59], [-2.21, 4.69, 13.59], [0.0, 9.38, 13.59], [-2.21, 3.13, 15.8], [0.0, 7.81, 15.8], [2.21, 6.25, 15.8], [0.0, 6.25, 18.01], [-2.21, 4.69, 18.01], [-4.42, 3.13, 18.01], [-2.21, 3.13, 20.22], [0.0, 7.81, 20.22], [2.21, 6.25, 20.22], [0.0, 6.25, 22.47], [-2.21, 4.7, 22.42], [-0.01, 9.37, 22.4], [-2.24, 3.09, 24.58], [-0.01, 7.77, 24.68], [2.25, 6.26, 24.65], [-0.08, 6.33, 27.11], [-2.19, 4.56, 26.74], [-4.39, 3.28, 26.84], [-5.93, 9.44, 46.83], [-8.32, 6.07, 46.82], [0.71, 2.23, 46.52], [3.03, 5.26, 46.59], [2.71, 7.36, 46.42], [0.94, 4.85, 46.42], [-7.07, 5.38, 44.86], [-4.86, 8.5, 44.86], [-2.55, 2.08, 44.87], [-0.25, 5.34, 44.87], [-7.15, 7.78, 44.82], [-2.83, 9.41, 44.76], [0.06, 7.36, 44.8], [-0.86, 3.32, 45.12], [-5.15, 11.04, 44.79], [-4.81, 6.12, 44.96], [-1.61, 1.21, 43.3], [-3.54, 3.32, 43.58], [-1.75, 5.85, 43.59], [0.88, 4.73, 43.31], [-1.57, 8.52, 43.25], [0.77, 2.17, 42.98], [2.93, 5.33, 43.06], [-3.8, 5.4, 43.29], [-5.79, 9.49, 42.81], [-3.86, 7.44, 42.82], [-5.73, 4.78, 42.82], [-8.32, 5.91, 42.81], [-0.42, 5.35, 41.33], [-2.62, 2.22, 41.33], [-4.83, 8.48, 41.33], [-7.04, 5.35, 41.33], [-0.39, 7.68, 41.33], [-0.44, 3.02, 41.33], [-6.71, 7.46, 41.33], [-2.95, 9.5, 41.33], [-2.95, 4.81, 41.33], [2.12, 5.89, 41.33], [-3.9, 7.44, 39.8], [-5.76, 9.52, 39.8], [-8.33, 5.88, 39.81], [-5.75, 4.83, 39.8], [0.7, 2.23, 39.53], [-1.52, 8.48, 39.53], [-3.73, 5.35, 39.53], [2.9, 5.35, 39.53], [-3.56, 3.26, 39.26], [-1.69, 1.19, 39.26], [0.88, 4.83, 39.25], [-1.7, 5.88, 39.25], [-7.05, 5.35, 37.73], [-4.84, 8.48, 37.73], [-2.62, 2.23, 37.73], [-0.41, 5.35, 37.73], [-7.02, 7.68, 37.73], [-2.65, 9.28, 37.73], [-0.08, 7.46, 37.73], [-0.74, 3.25, 37.73], [-5.16, 11.06, 37.73], [-4.51, 5.89, 37.73], [-1.69, 1.19, 36.2], [-3.55, 3.27, 36.21], [-1.7, 5.88, 36.21], [0.88, 4.83, 36.2], [-1.51, 8.48, 35.93], [0.69, 2.22, 35.93], [2.9, 5.35, 35.93], [-3.73, 5.35, 35.93], [-5.77, 9.52, 35.66], [-3.9, 7.44, 35.66], [-5.75, 4.83, 35.66], [-8.33, 5.88, 35.66], [-0.46, 5.36, 34.11], [-2.64, 2.19, 34.17], [-4.84, 8.47, 34.18], [-7.03, 5.39, 34.13], [-0.4, 7.69, 34.13], [-0.47, 3.02, 34.16], [-6.7, 7.46, 34.17], [-2.96, 9.54, 34.13], [-2.99, 4.82, 34.05], [2.13, 5.89, 34.16], [-3.86, 7.41, 32.68], [-5.71, 9.57, 32.7], [-8.38, 5.9, 32.62], [-5.73, 4.91, 32.6], [0.56, 2.06, 32.36], [-1.56, 8.78, 32.4], [-3.73, 5.37, 32.18], [2.86, 5.31, 32.36], [-3.7, 3.2, 31.92], [2.72, 7.37, 32.14], [0.8, 4.96, 32.15], [-1.7, 5.89, 31.9], [-7.26, 5.42, 30.44], [-4.67, 8.52, 30.84], [-2.64, 2.05, 30.53], [-0.47, 5.03, 30.52], [-6.83, 7.67, 30.83], [-2.69, 9.47, 30.71], [-1.15, 5.94, 28.87], [-0.93, 3.11, 30.74], [-5.17, 10.98, 30.5], [-4.4, 5.98, 30.31], [-0.03, 0.57, 29.02], [1.18, 4.25, 29.64], [1.55, 2.21, 28.85], [2.62, 5.57, 28.93], [-4.93, 8.3, 28.56], [-6.59, 6.07, 28.2]], "largest_force_eV_per_A": 0.04}, "notes_on_the_results": {"warnings": ["In the slab of Gd₂Sn₂O₇, the elements' potentials have shifted from the bulk's by amounts that differ by 0.40 eV, and their mean places its edges.", "Gd₂Sn₂O₇'s bare levels, and so the dipole, are those of its partly filled plane, and may be far from a real surface's. So may the line-up, where the crystals hardly bond.", "The joined cell has rearranged, moving an atom of Er in ErNiSb by 1.4 Å and an atom of O in Gd₂Sn₂O₇ by 2.5 Å, and another search could end elsewhere.", "The crystals have begun to react or mix, and the values include that. These atoms have lost at least half of their shortest bonds to their own crystal, and are bonded to the other: 2 O of Gd₂Sn₂O₇ (from Sn to Er), 1 O of Gd₂Sn₂O₇ (from Sn to Sb) and 1 O of Gd₂Sn₂O₇ (from Sn to Ni)."]}, "run_times": ["structure search with the learned potential PET-MAD and D3 (200 atoms): 921 s on 16 vCPUs (AMD EPYC).", "r²SCAN+rVV10 potentials and edges of a bulk crystal in our DFT code (3 atoms): 5 s on 16 vCPUs (AMD EPYC).", "HSE06 band edges of a bulk crystal in our DFT code (3 atoms): 26 s on 16 vCPUs (AMD EPYC).", "r²SCAN+rVV10 potentials and edges of a bulk crystal in our DFT code (22 atoms): 8 s on 16 vCPUs (AMD EPYC).", "HSE06 band edges of a bulk crystal in our DFT code (22 atoms): 67 s on 60 vCPUs (AMD EPYC).", "r²SCAN+rVV10 relaxation of a slab in our DFT code, 4 runs (110 to 200 atoms): 618 to 23,338 s each on 16 vCPUs (Intel Xeon).", "r²SCAN+rVV10 single point of a slab in our DFT code (200 atoms): 1,100 s on 60 vCPUs (Intel Xeon).", "r²SCAN+rVV10 relaxation of a slab in our DFT code (90 atoms): 188 s on 16 vCPUs (Intel Xeon).", "r²SCAN+rVV10 single point of a slab in our DFT code (90 atoms): 146 s on 16 vCPUs (Intel Xeon).", "r²SCAN+rVV10 single point of a slab in our DFT code (110 atoms): 134 s on 16 vCPUs (AMD EPYC)."]}